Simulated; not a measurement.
{"material": "C2/c Ba₂ZnO₃(001) on Pnma CuSbS₂(001)", "family": "junctions of semiconductors and insulators", "design": {"substrate": "CuSbS2", "film": "Ba2ZnO3", "fit": 1}, "method": "One abrupt interface between two stoichiometric slabs in vacuum, at 0 K, with the film strained to the substrate. Indices are on the axes of each space group's standard setting. Each crystal was relaxed beforehand in r²SCAN+rVV10 in VASP. The learned potential PET-MAD ranked its faces and endings, and with D3 chose the arrangement, and but for magnetic metals and some other magnets set the film's thinning and inner displacements and each slab's far face, which DFT holds as they are. r²SCAN+rVV10 in our DFT code (PAW, 480 eV, dipole correction) relaxed up to 6 Å on each side of the interface, and the same atoms of each slab alone, for up to three pairs of endings. The values are those of the pair with the highest work of separation less the cost of its two cuts, which is the potential's less what the bare slabs gain in DFT. Band edges are those of the unstrained bulk crystals in HSE06, plus any spin–orbit shift from r²SCAN in VASP, lined up by the atoms' potentials in each slab's middle, and followed to the interface along any field there.", "check_against_measurements": {"summary": "The valence offsets were compared with published measurements on 103 pairs, whatever face was measured, and the conduction offsets on 40, many of them derived from measured gaps. They were 0.91 and 0.93 eV off (root mean square). Half of the valence offsets were within 0.38 eV, but 19 missed by over 1 eV, and the worst by 3.9 eV. Sorted afterwards, those with a face that is said to be made neutral by a partly filled plane, or with a warning of a field, did no better than predicting no change, and those with a gap of over 6 eV were about 1.2 eV off. The work and the dipole are unchecked. About a fifth of the library was added after this comparison: most of its magnets, ordered alloys and semimetals, every crystal of over 24 atoms, and those with Pr, Nd or a noble gas.", "properties": {"valence offset": {"bar": "missed, with a mean error in a change of 0.92 eV, against a bar of 0.35 and 1.76 for predicting no change", "least_change_taken_as_resolved": "0.95 eV"}, "conduction offset": {"bar": "missed, with a mean error in a change of 0.70 eV, against a bar of 0.35 and 1.42 for predicting no change", "least_change_taken_as_resolved": "0.95 eV"}}}, "known_limit": "Our DFT code often warns that a k-mesh, which is shifted off Γ, lacks the crystal's symmetry. For 107 bulk crystals with that warning, the HSE06 gaps were within 0.1 eV of VASP's. Its effect on the slabs is untested.", "warnings": ["Nothing tests how far the two crystals would react in time, or whether this interface could be grown. Other faces, endings or oxygen contents can give very different values."], "substrate": {"formula": "CuSbS2", "space_group": "Pnma", "lattice_lengths_A": [6.042, 3.769, 14.415], "face": "(001)", "cells_in_the_ending": 1, "outer_planes_before_relaxing": "Sb, S at 0.5 Å, CuS at 1.6 Å", "on_the_relaxed_bare_face": "each element's outermost atom lies at a depth of 0.0 Å for Sb, 0.4 Å for S and 1.5 Å for Cu", "hse06_gap_eV": 1.64, "r2scan_rvv10_gap_without_spin_orbit_coupling_eV": 1.0, "spin_orbit_coupling_included": true, "bare_ionisation_energy_eV": 5.1, "bare_electron_affinity_eV": 3.46}, "film": {"formula": "Ba2ZnO3", "space_group": "C2/c", "lattice_lengths_A": [5.803, 11.328, 12.557], "face": "(001)", "cells_in_the_ending": 1, "outer_planes_before_relaxing": "O, Ba at 0.5 Å, BaO at 1.4 Å, Zn at 1.6 Å", "on_the_relaxed_bare_face": "each element's outermost atom lies at a depth of 0.0 Å for O, 0.3 Å for Ba and 1.3 Å for Zn", "note": "The lattice lengths are the unstrained crystal's, and the bare levels the strained film's.", "hse06_gap_eV": 4.47, "r2scan_rvv10_gap_without_spin_orbit_coupling_eV": 3.44, "spin_orbit_coupling_included": true, "bare_ionisation_energy_eV": 5.14, "bare_electron_affinity_eV": 0.67}, "fit": "2 cells of Ba₂ZnO₃(001) on 3 of CuSbS₂(001), with [100] along [100], in 68.3 Å² and 168 atoms; the film is strained by +4.1% and −0.2% in the plane and −1.2% along its normal", "values": {"valence_offset_eV": -1.58, "conduction_offset_eV": 1.25, "work_of_separation_J_per_m2": 0.75, "shortest_distance_across_A": 2.01, "interface_dipole_eV": -1.54, "alignment": "straddling (type I), with the lower conduction edge in CuSbS₂ and the higher valence edge in CuSbS₂"}, "standard_errors": {}, "definitions": {"valence_offset_eV": "The film's valence edge less the substrate's.", "conduction_offset_eV": "The film's conduction edge less the substrate's.", "work_of_separation_J_per_m2": "The energy to part the interface into two relaxed slabs, with the film still strained.", "shortest_distance_across_A": "The shortest distance between an atom of the substrate and one of the film.", "interface_dipole_eV": "How far joining raises the film's levels against the substrate's, from where a common vacuum level puts them."}, "search": ["the learned potential PET-MAD, with D3's dispersion, relaxed 32 placings of 2 pairs of endings, and has a work of separation of 0.79 J/m² for this one", "CuSbS₂ ends, before relaxing and in one cell of its face, in Sb, S at 0.5 Å, CuS at 1.6 Å", "Ba₂ZnO₃ ends, before relaxing and in one cell of its face, in O, Ba at 0.5 Å, BaO at 1.4 Å, Zn at 1.6 Å"], "other_endings": ["in the same DFT with CuSbS₂ ending in CuS, S at 1.2 Å, Sb at 1.7 Å, which ranks 0.07 J/m² behind: valence offset −0.61 eV, conduction offset +2.22 eV, dipole −1.33 eV and work of separation 0.69 J/m², with a bare ionisation energy of 5.86 eV for CuSbS₂ and O–Cu nearest across (its joined cell's furthest atom, of Cu, moved 0.73 Å)"], "bonding": "shortest distance across 2.01 Å (O–Sb, the film's atom first); contacts within 1.17 times their covalent radii and 0.7 Å of both atoms' shortest: O–Sb 1.5 per nm² at 2.01 Å, Ba–S 4.4 per nm² at 3.34–3.41 Å, Ba–Sb 1.5 per nm² at 3.35 Å, Ba–Cu 1.5 per nm² at 3.74 Å", "structure": {"cell_A": [[0.0, 6.042, 0.0], [-11.306, 0.0, 0.0], [0.0, 0.0, 60.48]], "symbols": "Sb S Cu S S Cu S Sb Sb S Cu S S Cu S Sb Sb S Cu S S Cu S Sb Sb S Cu S S Cu S Sb Sb S Cu S S Cu S Sb Sb S Cu S S Cu S Sb Sb S Cu S S Cu S Sb Sb S Cu S S Cu S Sb Sb S Cu S S Cu S Sb Sb S Cu S S Cu S Sb Sb S Cu S S Cu S Sb Sb S Cu S S Cu S Sb O Ba O Ba Zn O O Zn Ba O Ba O O Ba O Ba Zn O O Zn Ba O Ba O O Ba O Ba Zn O O Zn Ba O Ba O O Ba O Ba Zn O O Zn Ba O Ba O O Ba O Ba Zn O O Zn Ba O Ba O O Ba O Ba Zn O O Zn Ba O Ba O", "substrate_atoms": 96, "positions_from_the_learned_potential_A": [[-6.59, 4.49, 7.09], [-6.59, 0.78, 7.47], [-4.7, 1.5, 8.54], [-4.71, 3.76, 8.67], [-4.72, 0.77, 10.71], [-4.71, 4.53, 10.81], [-6.6, 3.77, 11.86], [-6.6, 1.37, 12.35], [-4.71, 4.67, 14.18], [-4.71, 2.27, 14.67], [-6.6, 1.52, 15.75], [-6.6, 5.28, 15.84], [-6.6, 2.26, 17.9], [-6.6, 4.54, 17.99], [-4.71, 5.29, 19.07], [-4.71, 1.65, 19.56], [-6.6, 4.39, 21.39], [-6.6, 0.75, 21.87], [-4.71, 1.51, 22.96], [-4.71, 3.78, 23.04], [-4.71, 0.76, 25.11], [-4.71, 4.53, 25.2], [-6.6, 3.77, 26.28], [-6.6, 1.37, 26.76], [-4.71, 4.67, 28.6], [-4.71, 2.27, 29.08], [-6.59, 1.48, 30.04], [-6.6, 5.27, 30.23], [-6.57, 2.37, 32.1], [-6.71, 4.62, 32.44], [-4.76, 5.22, 33.48], [-4.93, 1.54, 33.79], [-2.82, 4.49, 7.09], [-2.82, 0.78, 7.47], [-0.93, 1.5, 8.54], [-0.94, 3.76, 8.67], [-0.95, 0.77, 10.71], [-0.94, 4.53, 10.81], [-2.83, 3.77, 11.86], [-2.83, 1.37, 12.35], [-0.94, 4.67, 14.18], [-0.94, 2.27, 14.67], [-2.83, 1.52, 15.75], [-2.83, 5.28, 15.84], [-2.83, 2.26, 17.9], [-2.83, 4.54, 17.99], [-0.94, 5.29, 19.07], [-0.94, 1.65, 19.56], [-2.83, 4.39, 21.39], [-2.83, 0.75, 21.87], [-0.94, 1.51, 22.96], [-0.94, 3.78, 23.04], [-0.94, 0.76, 25.11], [-0.94, 4.53, 25.2], [-2.83, 3.77, 26.28], [-2.83, 1.37, 26.76], [-0.94, 4.67, 28.6], [-0.94, 2.27, 29.08], [-2.82, 1.5, 30.22], [-2.81, 5.25, 30.31], [-2.89, 2.18, 32.48], [-2.81, 4.46, 32.5], [-0.95, 5.04, 33.76], [-1.23, 1.33, 34.34], [-10.36, 4.49, 7.09], [-10.36, 0.78, 7.47], [-8.47, 1.5, 8.54], [-8.48, 3.76, 8.67], [-8.48, 0.77, 10.71], [-8.48, 4.53, 10.81], [-10.36, 3.77, 11.86], [-10.36, 1.37, 12.35], [-8.48, 4.67, 14.18], [-8.48, 2.27, 14.67], [-10.36, 1.52, 15.75], [-10.36, 5.28, 15.84], [-10.36, 2.26, 17.9], [-10.36, 4.54, 17.99], [-8.48, 5.29, 19.07], [-8.48, 1.65, 19.56], [-10.36, 4.39, 21.39], [-10.36, 0.75, 21.87], [-8.48, 1.51, 22.96], [-8.48, 3.78, 23.04], [-8.48, 0.76, 25.11], [-8.48, 4.53, 25.2], [-10.36, 3.77, 26.28], [-10.36, 1.37, 26.76], [-8.48, 4.67, 28.6], [-8.48, 2.27, 29.08], [-10.36, 1.49, 30.07], [-10.37, 5.27, 30.25], [-10.58, 2.32, 32.14], [-10.4, 4.56, 32.48], [-8.55, 5.46, 33.48], [-8.67, 1.87, 33.46], [-8.45, 0.36, 53.39], [-8.53, 2.8, 53.09], [-10.86, 2.53, 52.25], [-10.47, 5.95, 52.04], [-1.46, 2.94, 52.1], [-1.5, 4.65, 50.98], [-8.2, 4.6, 50.95], [-1.51, 0.26, 49.88], [-10.48, 3.23, 49.7], [-10.88, 0.59, 49.48], [-8.31, 0.29, 48.8], [-8.25, 3.01, 48.25], [-0.37, 3.52, 47.42], [-0.3, 0.2, 46.9], [-9.04, 5.9, 46.19], [-9.47, 3.31, 45.94], [-7.14, 0.24, 45.81], [-7.14, 1.92, 44.72], [-0.44, 1.94, 44.75], [-7.14, 3.62, 43.67], [-9.46, 0.58, 43.54], [-9.05, 3.94, 43.29], [-0.29, 3.63, 42.58], [-0.37, 0.49, 42.05], [-8.25, 0.78, 41.24], [-8.33, 3.46, 40.63], [-10.95, 3.65, 39.82], [-10.41, 0.34, 39.79], [-1.59, 3.72, 39.52], [-2.1, 5.28, 38.35], [-8.07, 5.23, 38.67], [-1.49, 0.91, 37.52], [-10.76, 3.7, 37.05], [-10.89, 1.02, 37.29], [-8.44, 0.75, 36.6], [-8.57, 3.26, 36.43], [-2.8, 3.38, 53.39], [-2.88, 5.82, 53.09], [-5.2, 5.55, 52.25], [-4.82, 2.93, 52.04], [-7.11, 5.96, 52.1], [-7.15, 1.63, 50.98], [-2.55, 1.58, 50.95], [-7.16, 3.28, 49.88], [-4.82, 0.21, 49.7], [-5.23, 3.61, 49.48], [-2.65, 3.31, 48.8], [-2.6, 6.04, 48.25], [-6.02, 0.49, 47.42], [-5.96, 3.22, 46.9], [-3.39, 2.88, 46.19], [-3.81, 0.29, 45.94], [-1.49, 3.26, 45.81], [-1.48, 4.94, 44.72], [-6.09, 4.96, 44.75], [-1.48, 0.6, 43.67], [-3.8, 3.6, 43.54], [-3.4, 0.91, 43.29], [-5.95, 0.61, 42.58], [-6.02, 3.51, 42.05], [-2.6, 3.8, 41.24], [-2.65, 0.67, 40.72], [-5.14, 0.27, 40.09], [-4.8, 3.73, 39.78], [-7.06, 0.52, 39.68], [-6.87, 2.15, 38.6], [-2.53, 2.31, 38.45], [-7.11, 3.82, 37.47], [-4.76, 0.91, 37.57], [-5.29, 4.45, 37.24], [-3.12, 4.08, 36.16], [-2.6, 0.97, 35.77]], "relaxed_positions_A": [[-6.59, 4.49, 7.09], [-6.59, 0.78, 7.47], [-4.7, 1.5, 8.54], [-4.71, 3.76, 8.67], [-4.72, 0.77, 10.71], [-4.71, 4.53, 10.81], [-6.6, 3.77, 11.86], [-6.6, 1.37, 12.35], [-4.71, 4.67, 14.18], [-4.71, 2.27, 14.67], [-6.6, 1.52, 15.75], [-6.6, 5.28, 15.84], [-6.6, 2.26, 17.9], [-6.6, 4.54, 17.99], [-4.71, 5.29, 19.07], [-4.71, 1.65, 19.56], [-6.6, 4.39, 21.39], [-6.6, 0.75, 21.87], [-4.71, 1.51, 22.96], [-4.71, 3.78, 23.04], [-4.71, 0.76, 25.11], [-4.71, 4.53, 25.2], [-6.6, 3.77, 26.28], [-6.6, 1.37, 26.76], [-4.71, 4.67, 28.6], [-4.71, 2.27, 29.08], [-6.6, 1.48, 30.06], [-6.6, 5.28, 30.24], [-6.55, 2.37, 32.11], [-6.68, 4.62, 32.44], [-4.74, 5.23, 33.49], [-4.91, 1.54, 33.82], [-2.82, 4.49, 7.09], [-2.82, 0.78, 7.47], [-0.93, 1.5, 8.54], [-0.94, 3.76, 8.67], [-0.95, 0.77, 10.71], [-0.94, 4.53, 10.81], [-2.83, 3.77, 11.86], [-2.83, 1.37, 12.35], [-0.94, 4.67, 14.18], [-0.94, 2.27, 14.67], [-2.83, 1.52, 15.75], [-2.83, 5.28, 15.84], [-2.83, 2.26, 17.9], [-2.83, 4.54, 17.99], [-0.94, 5.29, 19.07], [-0.94, 1.65, 19.56], [-2.83, 4.39, 21.39], [-2.83, 0.75, 21.87], [-0.94, 1.51, 22.96], [-0.94, 3.78, 23.04], [-0.94, 0.76, 25.11], [-0.94, 4.53, 25.2], [-2.83, 3.77, 26.28], [-2.83, 1.37, 26.76], [-0.94, 4.67, 28.6], [-0.94, 2.27, 29.08], [-2.82, 1.52, 30.26], [-2.81, 5.27, 30.31], [-2.88, 2.2, 32.51], [-2.81, 4.49, 32.47], [-0.95, 5.06, 33.76], [-1.21, 1.33, 34.37], [-10.36, 4.49, 7.09], [-10.36, 0.78, 7.47], [-8.47, 1.5, 8.54], [-8.48, 3.76, 8.67], [-8.48, 0.77, 10.71], [-8.48, 4.53, 10.81], [-10.36, 3.77, 11.86], [-10.36, 1.37, 12.35], [-8.48, 4.67, 14.18], [-8.48, 2.27, 14.67], [-10.36, 1.52, 15.75], [-10.36, 5.28, 15.84], [-10.36, 2.26, 17.9], [-10.36, 4.54, 17.99], [-8.48, 5.29, 19.07], [-8.48, 1.65, 19.56], [-10.36, 4.39, 21.39], [-10.36, 0.75, 21.87], [-8.48, 1.51, 22.96], [-8.48, 3.78, 23.04], [-8.48, 0.76, 25.11], [-8.48, 4.53, 25.2], [-10.36, 3.77, 26.28], [-10.36, 1.37, 26.76], [-8.48, 4.67, 28.6], [-8.48, 2.27, 29.08], [-10.36, 1.48, 30.09], [-10.37, 5.28, 30.25], [-10.55, 2.33, 32.16], [-10.39, 4.57, 32.45], [-8.54, 5.44, 33.48], [-8.63, 1.85, 33.47], [-8.46, 0.37, 53.39], [-8.55, 2.81, 53.09], [-10.87, 2.53, 52.25], [-10.48, 5.96, 52.04], [-1.47, 2.94, 52.11], [-1.51, 4.66, 50.98], [-8.21, 4.61, 50.95], [-1.52, 0.26, 49.88], [-10.49, 3.24, 49.7], [-10.89, 0.59, 49.48], [-8.32, 0.29, 48.8], [-8.26, 3.02, 48.25], [-0.38, 3.52, 47.42], [-0.32, 0.21, 46.9], [-9.05, 5.91, 46.19], [-9.48, 3.32, 45.94], [-7.16, 0.25, 45.81], [-7.15, 1.93, 44.72], [-0.45, 1.94, 44.75], [-7.15, 3.63, 43.67], [-9.47, 0.58, 43.54], [-9.06, 3.94, 43.29], [-0.31, 3.64, 42.59], [-0.38, 0.5, 42.05], [-8.26, 0.78, 41.24], [-8.33, 3.46, 40.64], [-10.96, 3.67, 39.82], [-10.42, 0.31, 39.79], [-1.6, 3.74, 39.52], [-2.15, 5.3, 38.35], [-8.07, 5.22, 38.68], [-1.5, 0.91, 37.52], [-10.79, 3.7, 37.05], [-10.9, 1.0, 37.3], [-8.44, 0.73, 36.62], [-8.61, 3.24, 36.47], [-2.81, 3.39, 53.39], [-2.89, 5.83, 53.09], [-5.22, 5.56, 52.25], [-4.83, 2.93, 52.04], [-7.12, 5.97, 52.11], [-7.17, 1.64, 50.98], [-2.56, 1.59, 50.95], [-7.17, 3.29, 49.88], [-4.84, 0.22, 49.7], [-5.24, 3.61, 49.48], [-2.67, 3.31, 48.8], [-2.61, 6.04, 48.25], [-6.03, 0.5, 47.42], [-5.97, 3.23, 46.9], [-3.4, 2.89, 46.19], [-3.83, 0.3, 45.94], [-1.5, 3.27, 45.81], [-1.5, 4.95, 44.72], [-6.1, 4.97, 44.75], [-1.5, 0.61, 43.67], [-3.82, 3.61, 43.54], [-3.41, 0.92, 43.29], [-5.96, 0.62, 42.59], [-6.03, 3.52, 42.05], [-2.61, 3.81, 41.24], [-2.65, 0.68, 40.72], [-5.14, 0.27, 40.1], [-4.81, 3.73, 39.77], [-7.06, 0.52, 39.69], [-6.86, 2.15, 38.6], [-2.54, 2.32, 38.45], [-7.11, 3.81, 37.46], [-4.76, 0.89, 37.58], [-5.3, 4.44, 37.25], [-3.12, 4.06, 36.17], [-2.63, 1.01, 35.76]], "largest_force_eV_per_A": 0.028}, "run_times": ["structure search with the learned potential PET-MAD and D3 (168 atoms): 352 s on 16 vCPUs (AMD EPYC).", "r²SCAN+rVV10 potentials and edges of a bulk crystal in our DFT code, 2 runs (16 to 24 atoms): 7 to 14 s each on 16 vCPUs (AMD EPYC).", "HSE06 band edges of a bulk crystal in our DFT code (16 atoms): 11 s on 16 vCPUs (AMD EPYC).", "HSE06 band edges of a bulk crystal in our DFT code (24 atoms): 9 s on 60 vCPUs (AMD EPYC).", "r²SCAN+rVV10 relaxation of a slab in our DFT code, 5 runs (72 to 168 atoms): 85 to 1,564 s each on 16 vCPUs (Intel Xeon).", "r²SCAN+rVV10 single point of a slab in our DFT code, 5 runs (72 to 168 atoms): 38 to 396 s each on 16 vCPUs (Intel Xeon)."]}